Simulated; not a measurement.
{"reaction": "SiI(OCH3)3 + HI → SiI2(OCH3)2 + CH3OH", "what": "Protolysis in the gas: the I of HI takes the place of CH3O on Si, and that leaves with its H.", "about": "One reaction of two uncharged molecules in the gas. The first is a precursor for atomic layer or chemical vapour deposition, a fragment of one or the product of its earlier exchanges, and the other a co-reactant, etchant, by-product or radical that it may meet. Such reactions run where doses overlap, and are only analogues of those on a surface. The reaction was listed by rule, so the same pair may react faster in another way, and its molecules may never have been made. Each is taken as a monomer, though some, such as BH3 and many of Al's, dimerise. Formulas show which atoms are joined, and no multiple bonds.", "method": {"program": "PySCF 2.15.1, in Gaussian basis sets with density fitting. Elements beyond Kr have scalar-relativistic core potentials, and lighter ones no relativity.", "search": "The learned potential OrbMol-v2 searched each molecule's shapes, conformers and spins. It sought the path from random guesses with the bonds half made, and by drawing the free molecules together, and followed each saddle down on both sides. Isomers of one complex are taken to interconvert freely.", "structures": "The lowest few forms of each molecule and the lowest path's saddles were relaxed in ωB97X-D3(BJ), in def2-TZVP with def2-SVP on C and H. So were that path's intermediates, and the reactants' complex and the deepest one where the potential binds them by over 34 kJ/mol, in one whole spin. That functional also gave the harmonic vibrations (by finite differences), the dipoles, the Mayer bond orders and the Hirshfeld charges, whose free atoms are spherical, spin-restricted Hartree–Fock ones.", "energies": "Single points on those structures in def2-TZVPD, with no counterpoise correction. ωB97M-V is the main method, and each molecule has the spin that is lowest in it. Open shells are unrestricted, and so is a singlet saddle, pair's complex or molecule with a partly filled d shell, where ωB97X-D3(BJ) finds that lower. Those states were tested for stability only in that functional, from which the others start. The d⁰ molecules of Cr, Ru and Os were tested too, unless a doubt says otherwise, but are taken as open shells only where all four functionals prefer that by 8 kJ/mol or more, since exact exchange favours it. Other singlet molecules are restricted and untested. r²SCAN has no exact exchange, and usually puts barriers too low. Spin–orbit coupling is left out, but for the levels of free O, OH and halogen atoms, which are from separate first-order PBE0 runs in our DFT code.", "CCSD(T)": "On restricted Hartree–Fock orbitals with a frozen core, in def2-TZVPP, plus MP2's change on going to def2-QZVPP. It isn't extrapolated to a complete basis. Transition metals' outer s and p shells, and the d shells of Ga to Br and In to I, are correlated in these valence bases with no counterpoise correction, which overbinds their saddles and complexes (by up to 26 kJ/mol, or 39%, in a few tests in MP2).", "thermal_terms": "Ideal gases at 1 bar, of rigid rotors with unscaled harmonic vibrations, each in one conformer. The entropy of modes under about 100 cm⁻¹ is damped by Grimme's formula. All the methods share these terms.", "rates": "Transition-state theory from the free reactants over each saddle, with Eckart's tunnelling. That is in series with their meeting, as hard spheres 5 Å across, and with the products' parting, by detailed balance with such a meeting (or for a single product, with its falling apart at kT/h). They're forward rates, in the limit of high pressure, with any complex in a steady state. An error of 10 kJ/mol changes one eightfold at 300 °C. The shared entropies' error can be tenfold too, and isn't in the spread."}, "known_errors": ["Against measurements on small molecules, ωB97M-V missed three of our five marks. Its reaction enthalpies are off by 7 kJ/mol on average (8%) in 27 cases with no transition metal, which passed, and by 20 (24%) in 14 with one, which missed. Its 16 rates of abstraction are off threefold on average, which passed. Its 12 other rates are off twentyfold, and their changes between like cases by 106%, which missed. The worst are its only two of transition metals: Ti(NMe2)4 with NH3 is ten million times too slow, for no known reason, and Fe(CO)4 with H2, which changes spin, 20,000 times too fast. Its 20 activation energies are off by 7 kJ/mol (42%), which missed. In that order CCSD(T), which lacks that Ti case, is off by 6%, 16%, elevenfold, eightfold and 21%. Four more cases have no calculated rate. Nearly all the rates are of silanes and germanes, and none is of Mo, W, Ru, Rh or Ir, nor of an exchange between centres, a silylation, an addition to an oxo or a transfer of O.", "In 47 random cases with a rate, most of them small, a separate search from other random starts gave one over ten times higher in 1 (2%), by 300,000 times, and over ten times lower in 2.", "DFT refines only the potential's lowest saddle for a stage, unless that fails. "], "molecules": {"SiI(OCH3)3": {"spin": "singlet", "reacting_bonds": ["Si–O 1.62 Å, order 1.26"], "charges_e": ["Si +0.48"], "dipole_D": 0.32, "symmetry_number": 3}, "HI": {"spin": "singlet", "reacting_bonds": ["H–I 1.61 Å, order 0.99"], "dipole_D": 0.51, "symmetry_number": 1}, "SiI2(OCH3)2": {"spin": "singlet", "reacting_bonds": ["Si–I 2.42 Å, order 1.14"], "charges_e": ["Si +0.38"], "dipole_D": 0.13, "symmetry_number": 2}, "CH3OH": {"spin": "singlet", "reacting_bonds": ["H–O 0.96 Å, order 0.98"], "dipole_D": 1.78, "symmetry_number": 1}}, "reaction_enthalpy_at_298_K_kJ_mol": {"ωB97M-V": 45.0, "PW6B95-D3(BJ)": 37.7, "PBE0-D3(BJ)": 31.6, "r²SCAN-D4": 42.2, "CCSD(T)": 43.3, "range": "13.4 kJ/mol, 34% of their mean size", "signs": "agree"}, "of_which_zero_point_kJ_mol": 10.3, "reaction_entropy_at_298_K_J_mol_K": 14.8, "ωB97M-V_reaction_free_energy_at_1_bar_kJ_mol": {"100 °C": 39.1, "200 °C": 37.3, "300 °C": 35.5, "400 °C": 33.7}, "paths": [{"whole_spin": "singlet", "tries": 160, "path": "The lowest found. A lower one may exist.", "stages": [{"saddle_between": "the reactants' complex and the products' complex, by descents on the potential, whose saddle is like this one", "imaginary_mode_cm-1": "50i", "enthalpy_over_the_free_reactants_at_298_K_kJ_mol": {"ωB97M-V": 80.5, "PW6B95-D3(BJ)": 74.2, "PBE0-D3(BJ)": 69.2, "r²SCAN-D4": 76.7, "range": "11.3 kJ/mol, 15% of their mean size", "signs": "agree"}, "of_which_zero_point_kJ_mol": 17.2, "entropy_at_298_K_J_mol_K": -164.2, "parting": ["Si–O 1.82 Å, order 0.75", "H–I 2.24 Å, order 0.22"], "forming": ["Si–I 2.85 Å, order 0.59", "H–O 1.00 Å, order 0.80"], "charge_on_the_first_reactants_atoms_e": 0.14, "structure_Å": "C 0.00 0.00 0.00; H -0.48 -0.71 -0.69; H 0.65 0.70 -0.54; H -0.74 0.54 0.59; O 0.80 -0.78 0.93; Si 2.00 -0.07 2.10; I 3.82 1.09 0.98; O 0.91 1.15 2.29; C 1.12 2.22 3.21; H 1.16 1.85 4.24; H 0.29 2.93 3.10; H 2.07 2.75 2.98; O 2.22 -0.48 3.66; C 3.27 -1.17 4.31; H 4.24 -0.98 3.82; H 3.08 -2.25 4.31; H 3.30 -0.80 5.35; I 3.10 -2.58 1.30; H 1.24 -1.60 0.55"}]}], "rates": {"°C": [100, 200, 300, 400], "log10_rate_constant_cm3_per_molecule_and_s": {"ωB97M-V": [-26.2, -23.7, -21.9, -20.7], "PW6B95-D3(BJ)": [-25.4, -23.0, -21.4, -20.2], "PBE0-D3(BJ)": [-24.7, -22.4, -20.9, -19.8], "r²SCAN-D4": [-25.7, -23.2, -21.6, -20.4], "range": [1.5, 1.3, 1.0, 0.9]}, "ωB97M-V_log10_chance_per_collision": [-16.6, -14.1, -12.4, -11.2], "ωB97M-V_limited_at_300_°C_by": "a saddle", "ωB97M-V_tunnelling_factor_at_the_highest_saddle": [1.0, 1.0, 1.0, 1.0]}, "run_times": ["search over shapes, conformers and spins, with the learned potential OrbMol-v2, 4 runs (2 to 17 atoms): 7 to 43 s each on 4 vCPUs (AMD EPYC, Intel Xeon).", "ωB97X-D3(BJ) relaxations and vibrations, and single points in four functionals, in PySCF, 2 runs (13 to 17 atoms): 818 to 2,122 s each on 8 vCPUs (AMD EPYC).", "ωB97X-D3(BJ) relaxations and vibrations, and single points in four functionals, in PySCF, 2 runs (2 to 6 atoms): 11 to 31 s each on 4 vCPUs (AMD EPYC).", "search for a reaction's path, with the learned potential OrbMol-v2, 2 runs (19 atoms): 576 to 587 s each on 16 vCPUs (AMD EPYC).", "ωB97X-D3(BJ) saddle search and vibrations, and single points in four functionals, in PySCF (19 atoms): 1,264 s on 16 vCPUs (AMD EPYC).", "CCSD(T) in a triple-zeta basis, and MP2 in that and a quadruple-zeta one, in PySCF, 2 runs (13 to 17 atoms): 2,379 to 3,148 s each on 32 vCPUs (AMD EPYC, Intel Xeon).", "CCSD(T) in a triple-zeta basis, and MP2 in that and a quadruple-zeta one, in PySCF, 2 runs (2 to 6 atoms): 5 to 21 s each on 4 vCPUs (AMD EPYC)."]}